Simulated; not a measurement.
{"property": "nucleation of a metal on a surface: a small cluster, flat against heaped", "metal": "Pt", "atoms": 5, "substrate": "bare α-Al₂O₃(0001)", "series": ["Pt clusters on bare α-Al₂O₃(0001), by the number of atoms", "Clusters of 5 atoms on bare α-Al₂O₃(0001), by the metal", "Clusters of 5 Pt atoms, by the substrate"], "slab": "The slab was cut from the bulk crystal, with 4 Al–O₃–Al layers, of which the lowest is held. Its back is bare and relaxed. Its cell has 140 atoms.", "method": "Plane-wave PAW DFT, with a dipole correction, a 2×2 k-mesh and 0.03 eV of Gaussian smearing, from which the energies are extrapolated to none. r²SCAN+rVV10 (cutoff 570 eV) chose the structures. PBEsol (510 eV) and rev-vdW-DF2 (510 eV) relaxed those again wherever they give a value, with no wider search. All are on r²SCAN+rVV10's lattice. In the DFT code each final energy had a search for lower electronic states with collinear spins, which doesn't try every magnetic order. There is no spin–orbit, zero-point or thermal term, and no vibrations were calculated. The free atom is in each method's lowest state, which needn't be the real atom's.", "search": "The learned potentials PET-MAD-S v1.6.0 and PET-OMat-S v1.0.0 (with D3) and a third one relaxed 510 random, grown and altered starts, and any that split or came within 4.3 Å of its periodic image was dropped. r²SCAN+rVV10 at 450 eV on a 1×1 k-mesh shifted off Γ began to relax 22 of their low structures, and went on with 8, of which 3 had the full settings. A potential also chose some of the relaxations' steps, but every structure here ends on DFT's own forces (at most 0.06 eV/Å, or 0.08 in the other relaxed methods).", "definitions": "A cluster is heaped if an atom sits on top of others, or stands over 1.2 Å above one and clearly further from the slab, so an upright one counts. Any other is called flat, and can be tilted, puckered or even three-dimensional. Either may be a saddle. One under which a bond of the slab has parted counts apart, as reacted. Reactions, alloying and defects weren't searched for. But for their difference, the energies are of the lower of flat and heaped, and a positive binding is a gain.", "known_errors": "This method missed our own marks against measurements. In r²SCAN+rVV10, dimers' binding on metals had a median error of 47% (0.09 eV; always guessing the measured median gives 34%), too strong in 6 of 14, with the right sign in 10 of 11 changes over 0.1 eV. Lone atoms' binding, nearly all on metals, had a median error of 26% (0.53 eV; always guessing the measured median gives 15%), too strong in 21 of 26, with the right sign in 48 of 62 changes over 0.1 eV. Whether the flat cluster of six is the lower gave the observed wetting in 50 of 59 pairs, and wrongly said 'wets' in 9 and 'does not wet' in 0, while guessing that metals alone are wetted gets 50. No nitride, silica or passivated face was among these. A search of twice the effort from another seed, on 25 random pairs of this sort, ended over 0.1 eV lower for 8 of 129 structures and as much higher for 1 (by at most 1.2 eV, or 11% of that one's binding against free atoms). It found 6 forms that the first hadn't, and missed 3. With a denser mesh (and a metal one layer thicker) or a wider sheet, the binding per atom of 12 clusters of four against free atoms moved by at most 0.09 eV (2%). Heaped less flat moved by at most 0.11 eV (10% of its mean size), but for one case whose new search missed the lowest heap, by 2.0 eV.", "doubts": ["Some of these results are doubtful; see the notes after them."], "note": "Its flat form's atoms differ in height by 1.4 Å, so that form isn't a level layer.", "energies_eV": {"heaped less flat, for the whole cluster (positive if flat is lower)": {"r²SCAN+rVV10": 0.09, "PBEsol": -0.05, "rev-vdW-DF2": -0.15}, "binding per atom, against lone adatoms": {"r²SCAN+rVV10": 1.77, "PBEsol": 1.89, "rev-vdW-DF2": 1.68}, "binding of the last atom, against a lone adatom": {"r²SCAN+rVV10": 2.1, "PBEsol": 2.11, "rev-vdW-DF2": 1.89}, "energy per atom over the bulk metal": {"r²SCAN+rVV10": 1.9, "PBEsol": 1.99, "rev-vdW-DF2": 1.79}, "binding per atom, against free atoms": {"r²SCAN+rVV10": 4.21, "PBEsol": 4.43, "rev-vdW-DF2": 4.12}, "binding against two clusters, of 3 and 2 atoms": {"r²SCAN+rVV10": 2.56, "PBEsol": 2.84, "rev-vdW-DF2": 2.59}}, "agreement_on_the_sign": {"heaped less flat, for the whole cluster (positive if flat is lower)": "the methods disagree", "binding per atom, against lone adatoms": "all 3 methods agree"}, "structures_in_r²SCAN+rVV10": {"surface_cell_ang": [[12.58, 0.0], [-6.29, 10.89]], "flat": {"shape": "planar", "raised_atoms": 0, "distances_between_neighbours_ang": [2.46, 2.47, 2.5, 2.54, 2.55, 2.6], "each_atom's_nearest_in_the_slab_ang": ["Al 2.74, O 2.88", "O 2.11, O 2.19", "Al 2.48", "Al 2.44", "O 2.17, O 2.20"], "heights_over_the_clean_slab's_highest_atom_but_H_ang": [2.32, 1.46, 2.85, 2.87, 1.58], "largest_move_of_a_slab_atom_but_H_ang": 0.6, "bader_charge_e": -0.68, "atoms'_Hirshfeld_moments_muB": [0.0, -0.7, 0.0, 0.0, 0.7], "moment_of_the_cell_muB": 0.0, "highest_filled_and_lowest_empty_level_on_the_mesh_from_the_vacuum_eV": [-5.35, -4.23], "binding_within_the_cluster_lifted_off_and_frozen_eV": 14.37, "binding_of_that_frozen_cluster_to_the_slab_eV": 6.68, "distance_to_its_periodic_image_ang": 8.0, "atoms_from_its_middle_ang": ["Pt -0.26 -0.05 0.10", "Pt -1.40 2.05 -0.76", "Pt 0.62 2.28 0.64", "Pt 1.50 -1.74 0.66", "Pt -0.46 -2.53 -0.64"], "nearest_slab_atoms_ang": ["O -2.61 1.45 -2.38", "O -1.69 -3.14 -2.31", "O -0.07 1.95 -2.49", "O 0.83 -2.67 -2.42", "O -1.71 3.88 -2.34", "Al 2.13 -1.63 -1.70", "Al 1.22 2.91 -1.68", "Al -2.25 -0.20 -1.77", "O -0.86 -0.70 -2.64", "Al -1.44 2.45 -3.70", "Al -0.56 -2.14 -3.68", "O 1.83 -0.08 -2.43", "Al -1.52 -4.84 -2.80", "O 0.08 -5.35 -2.40"]}, "heaped": {"shape": "three-dimensional", "raised_atoms": 1, "distances_between_neighbours_ang": [2.43, 2.45, 2.47, 2.48, 2.48, 2.98, 3.28], "each_atom's_nearest_in_the_slab_ang": ["Al 2.47", "Al 2.46", "O 2.18, O 2.20", "O 2.11, O 2.12", "Al 3.62"], "heights_over_the_clean_slab's_highest_atom_but_H_ang": [2.71, 2.82, 1.56, 1.47, 3.51], "largest_move_of_a_slab_atom_but_H_ang": 0.54, "bader_charge_e": -0.64, "atoms'_Hirshfeld_moments_muB": [0.0, 0.0, 0.0, 0.0, 0.0], "moment_of_the_cell_muB": 0.0, "highest_filled_and_lowest_empty_level_on_the_mesh_from_the_vacuum_eV": [-5.17, -4.13], "binding_within_the_cluster_lifted_off_and_frozen_eV": 14.09, "binding_of_that_frozen_cluster_to_the_slab_eV": 6.87, "distance_to_its_periodic_image_ang": 9.4, "atoms_from_its_middle_ang": ["Pt -0.61 -1.81 0.30", "Pt -0.40 1.68 0.41", "Pt -1.77 0.04 -0.85", "Pt 1.43 0.72 -0.94", "Pt 1.35 -0.63 1.09"], "nearest_slab_atoms_ang": ["O 2.53 -0.03 -2.58", "O 0.87 1.92 -2.60", "O -2.66 -1.08 -2.50", "O -1.92 1.45 -2.53", "Al -0.67 2.56 -1.88", "Al 0.21 -2.11 -2.01", "O 0.01 -0.55 -2.79", "Al 3.82 1.04 -2.13", "Al -1.53 -0.04 -3.57", "Al -4.28 -0.54 -2.24", "Al 1.11 0.45 -3.91", "O -1.05 -3.14 -2.61", "O 3.54 2.65 -2.59"]}}, "lone_adatom": {"binding_against_the_free_atom_eV": {"r²SCAN+rVV10": 2.45, "PBEsol": 2.54, "rev-vdW-DF2": 2.43}, "in_r²SCAN+rVV10": {"each_atom's_nearest_in_the_slab_ang": ["O 1.99"], "heights_over_the_clean_slab's_highest_atom_but_H_ang": [1.84], "largest_move_of_a_slab_atom_but_H_ang": 0.41, "bader_charge_e": -0.26, "atoms'_Hirshfeld_moments_muB": [0.0], "moment_of_the_cell_muB": 0.0, "highest_filled_and_lowest_empty_level_on_the_mesh_from_the_vacuum_eV": [-5.08, -3.48]}}, "free_atom's_unpaired_electrons": {"r²SCAN+rVV10": 2.0, "PBEsol": 2.0, "rev-vdW-DF2": 2.0, "HSE06+D3(BJ)": 2.0}, "bulk_metal_cohesive_energy_eV": {"r²SCAN+rVV10": 6.11, "PBEsol": 6.41, "rev-vdW-DF2": 5.9}, "clean_slab_in_r²SCAN+rVV10": {"band_edges_from_the_vacuum_on_a_3x3_mesh_through_Gamma_eV": [-6.64, -1.28]}, "other_runs": "Those of the lone adatom, the clean slab and the other references are in this pair's record of two atoms, and each smaller cluster's in its own.", "notes_on_the_results": {"doubts": ["The program questioned the state or energy of the free atom in PBEsol (fractionally_occupied_shell) and the free atom in rev-vdW-DF2 (fractionally_occupied_shell)."]}, "run_times": ["relaxations with a learned potential, and not DFT, 5 runs (145 atoms): 2 to 28 s each on one shared H100.", "search for a cluster's structures on the learned potential PET-MAD-S v1.6.0 (145 atoms): 816 s on 8 vCPUs (Intel Xeon).", "search for a cluster's structures on the learned potential PET-OMat-S v1.0.0 (145 atoms): 1,079 s on 8 vCPUs (Intel Xeon).", "r²SCAN+rVV10 points of a first look at a cluster, in the DFT code, 9 runs (145 atoms): 98 to 413 s each on 8 vCPUs (AMD EPYC, Intel Xeon).", "r²SCAN+rVV10 points of a first look at a cluster (first steps chosen on PET-OMat-S v1.0.0, corrected to them), in the DFT code, 9 runs (145 atoms): 138 to 451 s each on 8 vCPUs (AMD EPYC, Intel Xeon).", "r²SCAN+rVV10 points of a first look at a cluster (first steps chosen on PET-MAD-S v1.6.0, corrected to them), in the DFT code, 4 runs (145 atoms): 116 to 681 s each on 8 vCPUs (AMD EPYC, Intel Xeon).", "r²SCAN+rVV10 points that relax a cluster, in the DFT code, 4 runs (145 atoms): 97 to 333 s each on 8 vCPUs (AMD EPYC, AMD EPYC 9755, Intel Xeon).", "r²SCAN+rVV10 points that relax a cluster (first steps chosen on PET-OMat-S v1.0.0, corrected to them), in the DFT code, 2 runs (145 atoms): 407 to 1,021 s each on 8 vCPUs (AMD EPYC, Intel Xeon).", "r²SCAN+rVV10 points that relax a cluster (first steps chosen on PET-MAD-S v1.6.0, corrected to them), in the DFT code, 2 runs (145 atoms): 133 to 138 s each on 8 vCPUs (AMD EPYC).", "r²SCAN+rVV10 points that relax a cluster, with the search for lower states, in the DFT code, 2 runs (145 atoms): 951 to 1,599 s each on 16 vCPUs (AMD EPYC 9755, Intel Xeon).", "r²SCAN+rVV10 points that relax a cluster, with the search for lower states (first steps chosen on PET-MAD-S v1.6.0, corrected to them), in the DFT code (145 atoms): 672 s on 16 vCPUs (AMD EPYC).", "PBEsol points that relax a cluster, with the search for lower states, in the DFT code (145 atoms): 503 s on 16 vCPUs (AMD EPYC).", "rev-vdW-DF2 points that relax a cluster, with the search for lower states, in the DFT code (145 atoms): 729 s on 16 vCPUs (AMD EPYC 9755).", "r²SCAN+rVV10 single points of a cluster lifted off its slab, with the search for lower states, in the DFT code, 2 runs (5 atoms): 514 to 700 s each on 8 vCPUs (AMD EPYC 9755).", "PBEsol points that relax a cluster, with the search for lower states (first steps chosen on PET-MAD-S v1.6.0, corrected to them), in the DFT code (145 atoms): 401 s on 16 vCPUs (Intel Xeon).", "rev-vdW-DF2 points that relax a cluster, with the search for lower states (first steps chosen on PET-MAD-S v1.6.0, corrected to them), in the DFT code (145 atoms): 211 s on 16 vCPUs (AMD EPYC)."]}